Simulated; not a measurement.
{"material": "P-3m1 La₂O₂Se(01-11) on Pnma Cs₂S(001)", "family": "junctions of semiconductors and insulators", "design": {"substrate": "Cs2S", "film": "La2O2Se", "fit": 1}, "method": "One abrupt interface between two stoichiometric slabs in vacuum, at 0 K, with the film strained to the substrate. Indices are on the axes of each space group's standard setting. Each crystal was relaxed beforehand in r²SCAN+rVV10 in VASP. The learned potential PET-MAD ranked its faces and endings, and with D3 chose the arrangement, and but for magnetic metals and some other magnets set the film's thinning and inner displacements and each slab's far face, which DFT holds as they are. r²SCAN+rVV10 in our DFT code (PAW, 480 eV, dipole correction) relaxed up to 6 Å on each side of the interface, and the same atoms of each slab alone, for up to three pairs of endings. The values are those of the pair with the highest work of separation less the cost of its two cuts, which is the potential's less what the bare slabs gain in DFT. Band edges are those of the unstrained bulk crystals in HSE06, plus any spin–orbit shift from r²SCAN in VASP, lined up by the atoms' potentials in each slab's middle, and followed to the interface along any field there.", "check_against_measurements": {"summary": "The valence offsets were compared with published measurements on 103 pairs, whatever face was measured, and the conduction offsets on 40, many of them derived from measured gaps. They were 0.91 and 0.93 eV off (root mean square). Half of the valence offsets were within 0.38 eV, but 19 missed by over 1 eV, and the worst by 3.9 eV. Sorted afterwards, those with a face that is said to be made neutral by a partly filled plane, or with a warning of a field, did no better than predicting no change, and those with a gap of over 6 eV were about 1.2 eV off. The work and the dipole are unchecked. About a fifth of the library was added after this comparison: most of its magnets, ordered alloys and semimetals, every crystal of over 24 atoms, and those with Pr, Nd or a noble gas.", "properties": {"valence offset": {"bar": "missed, with a mean error in a change of 0.92 eV, against a bar of 0.35 and 1.76 for predicting no change", "least_change_taken_as_resolved": "0.95 eV"}, "conduction offset": {"bar": "missed, with a mean error in a change of 0.70 eV, against a bar of 0.35 and 1.42 for predicting no change", "least_change_taken_as_resolved": "0.95 eV"}}}, "warnings": ["Nothing tests how far the two crystals would react in time, or whether this interface could be grown. Other faces, endings or oxygen contents can give very different values."], "substrate": {"formula": "Cs2S", "space_group": "Pnma", "lattice_lengths_A": [8.469, 5.354, 10.415], "face": "(001)", "cells_in_the_ending": 1, "outer_planes_before_relaxing": "Cs, S at 0.7 Å, Cs at 1.1 Å, Cs at 2.6 Å", "on_the_relaxed_bare_face": "each element's outermost atom lies at a depth of 0.0 Å for Cs and 0.9 Å for S", "hse06_gap_eV": 3.22, "r2scan_rvv10_gap_without_spin_orbit_coupling_eV": 2.75, "spin_orbit_coupling_included": true, "bare_ionisation_energy_eV": 3.39, "bare_electron_affinity_eV": 0.17}, "film": {"formula": "La2O2Se", "space_group": "P-3m1", "lattice_lengths_A": [4.074, 4.074, 7.153], "face": "(01-11)", "cells_in_the_ending": 1, "outer_planes_before_relaxing": "O, La₂Se at 0.9 Å, O at 1.8 Å", "on_the_relaxed_bare_face": "each element's outermost atom lies at a depth of 0.0 Å for O, 0.4 Å for Se and 0.5 Å for La", "note": "The lattice lengths are the unstrained crystal's, and the bare levels the strained film's.", "hse06_gap_eV": 3.26, "r2scan_rvv10_gap_without_spin_orbit_coupling_eV": 2.71, "spin_orbit_coupling_included": true, "bare_ionisation_energy_eV": 5.07, "bare_electron_affinity_eV": 1.81}, "fit": "4 cells of La₂O₂Se(01-11) on 3 of Cs₂S(001), with [2-1-10] along [100], in 136.0 Å² and 192 atoms; the film is strained by +3.9% and +0.7% in the plane and −1.3% along its normal", "values": {"valence_offset_eV": -0.38, "conduction_offset_eV": -0.34, "work_of_separation_J_per_m2": 0.37, "shortest_distance_across_A": 3.05, "interface_dipole_eV": 1.3, "alignment": "staggered (type II), with the lower conduction edge in La₂O₂Se and the higher valence edge in Cs₂S"}, "standard_errors": {}, "definitions": {"valence_offset_eV": "The film's valence edge less the substrate's.", "conduction_offset_eV": "The film's conduction edge less the substrate's.", "work_of_separation_J_per_m2": "The energy to part the interface into two relaxed slabs, with the film still strained.", "shortest_distance_across_A": "The shortest distance between an atom of the substrate and one of the film.", "interface_dipole_eV": "How far joining raises the film's levels against the substrate's, from where a common vacuum level puts them."}, "search": ["the learned potential PET-MAD, with D3's dispersion, relaxed 32 placings, and has a work of separation of 0.43 J/m² for this one", "Cs₂S ends, before relaxing and in one cell of its face, in Cs, S at 0.7 Å, Cs at 1.1 Å, Cs at 2.6 Å", "La₂O₂Se ends, before relaxing and in one cell of its face, in O, La₂Se at 0.9 Å, O at 1.8 Å"], "other_endings": [], "bonding": "shortest distance across 3.05 Å (La–S, the film's atom first); contacts within 1.17 times their covalent radii and 0.7 Å of both atoms' shortest: La–S 2.2 per nm² at 3.05–3.37 Å, O–Cs 2.9 per nm² at 3.16–3.45 Å, Se–Cs 2.9 per nm² at 3.39–3.87 Å, La–Cs 2.9 per nm² at 3.71–3.85 Å", "structure": {"cell_A": [[0.0, 8.469, 0.0], [-16.062, 0.0, 0.0], [0.0, 0.0, 51.2]], "symbols": "Cs S Cs Cs S Cs Cs S Cs Cs S Cs Cs S Cs Cs S Cs Cs S Cs Cs S Cs Cs S Cs Cs S Cs Cs S Cs Cs S Cs Cs S Cs Cs S Cs Cs S Cs Cs S Cs Cs S Cs Cs S Cs Cs S Cs Cs S Cs Cs S Cs Cs S Cs Cs S Cs Cs S Cs O La Se La O O La Se La O O La Se La O O La Se La O O La Se La O O La Se La O O La Se La O O La Se La O O La Se La O O La Se La O O La Se La O O La Se La O O La Se La O O La Se La O O La Se La O O La Se La O O La Se La O O La Se La O O La Se La O O La Se La O O La Se La O O La Se La O O La Se La O O La Se La O", "substrate_atoms": 72, "positions_from_the_learned_potential_A": [[-9.37, 0.33, 6.5], [-6.69, 2.08, 7.43], [-6.69, 5.47, 7.36], [-9.37, 3.07, 9.21], [-9.37, 6.48, 9.39], [-6.69, 0.19, 10.24], [-6.69, 4.45, 11.76], [-9.37, 2.18, 12.43], [-9.37, 7.21, 12.83], [-6.69, 1.26, 14.34], [-6.69, 6.29, 14.75], [-9.37, 4.02, 15.41], [-9.37, 8.25, 16.97], [-6.69, 2.05, 17.63], [-6.69, 5.49, 18.03], [-9.37, 2.98, 19.55], [-9.37, 6.42, 19.95], [-6.69, 0.22, 20.62], [-6.72, 4.44, 21.83], [-9.41, 2.18, 22.8], [-9.7, 7.33, 23.31], [-6.62, 1.23, 24.85], [-6.69, 6.54, 24.27], [-8.82, 4.32, 25.5], [-4.01, 0.33, 6.5], [-1.34, 2.08, 7.43], [-1.34, 5.47, 7.36], [-4.01, 3.07, 9.21], [-4.02, 6.48, 9.39], [-1.33, 0.19, 10.24], [-1.34, 4.45, 11.76], [-4.02, 2.18, 12.43], [-4.02, 7.21, 12.83], [-1.34, 1.26, 14.34], [-1.34, 6.29, 14.75], [-4.02, 4.02, 15.41], [-4.02, 8.25, 16.97], [-1.34, 2.05, 17.63], [-1.34, 5.49, 18.03], [-4.02, 2.98, 19.55], [-4.02, 6.42, 19.95], [-1.34, 0.22, 20.62], [-1.29, 4.47, 22.22], [-3.87, 2.26, 22.83], [-3.8, 7.39, 23.14], [-1.55, 1.33, 25.16], [-1.53, 6.44, 25.76], [-4.36, 4.5, 25.44], [-14.72, 0.33, 6.5], [-12.05, 2.08, 7.43], [-12.04, 5.47, 7.36], [-14.72, 3.07, 9.21], [-14.73, 6.48, 9.39], [-12.04, 0.19, 10.24], [-12.05, 4.45, 11.76], [-14.72, 2.18, 12.43], [-14.72, 7.21, 12.83], [-12.05, 1.26, 14.34], [-12.05, 6.29, 14.75], [-14.72, 4.02, 15.41], [-14.72, 8.25, 16.97], [-12.05, 2.05, 17.63], [-12.05, 5.49, 18.03], [-14.72, 2.98, 19.55], [-14.72, 6.42, 19.95], [-12.05, 0.22, 20.62], [-12.05, 4.41, 22.04], [-14.82, 2.08, 22.81], [-14.59, 7.4, 23.73], [-11.99, 1.92, 25.07], [-11.97, 5.4, 25.28], [-15.02, 4.24, 25.46], [-9.47, 4.9, 44.7], [-8.44, 2.78, 44.25], [-13.98, 2.78, 44.3], [-11.59, 4.9, 43.88], [-10.6, 2.79, 43.14], [-7.91, 2.78, 41.94], [-6.84, 4.9, 41.22], [-12.48, 4.9, 41.02], [-10.06, 2.78, 40.86], [-9.0, 4.9, 40.17], [-6.37, 4.91, 38.83], [-13.32, 4.92, 38.08], [-10.91, 2.78, 37.94], [-8.51, 4.89, 37.79], [-7.43, 2.78, 37.05], [-12.83, 4.91, 35.7], [-11.74, 2.8, 34.95], [-9.34, 4.9, 34.81], [-6.94, 2.77, 34.67], [-13.89, 2.78, 33.93], [-11.29, 2.81, 32.58], [-10.27, 4.91, 31.86], [-7.8, 2.79, 31.76], [-13.45, 2.82, 31.52], [-12.4, 4.9, 30.78], [-9.7, 4.9, 29.54], [-8.73, 2.78, 28.96], [-6.33, 0.71, 28.4], [-11.83, 4.98, 28.29], [-10.77, 2.72, 27.9], [-1.44, 7.02, 44.7], [-0.41, 4.9, 44.25], [-5.94, 4.9, 44.3], [-3.56, 7.02, 43.88], [-2.56, 4.9, 43.14], [-15.94, 4.9, 41.94], [-14.87, 7.02, 41.22], [-4.45, 7.02, 41.02], [-2.03, 4.9, 40.86], [-0.97, 7.02, 40.17], [-14.4, 7.03, 38.83], [-5.29, 7.03, 38.08], [-2.88, 4.9, 37.94], [-0.48, 7.01, 37.79], [-15.46, 4.9, 37.05], [-4.79, 7.03, 35.7], [-3.71, 4.92, 34.95], [-1.31, 7.02, 34.81], [-14.97, 4.89, 34.67], [-5.86, 4.9, 33.93], [-3.26, 4.93, 32.57], [-2.21, 7.02, 31.89], [-15.85, 4.91, 31.68], [-5.41, 4.93, 31.53], [-4.35, 7.04, 30.76], [-1.68, 7.04, 29.55], [-0.77, 4.97, 28.78], [-14.34, 2.72, 28.38], [-3.78, 7.05, 28.39], [-2.98, 4.83, 28.3], [-9.47, 0.67, 44.7], [-8.44, 7.02, 44.25], [-13.98, 7.01, 44.3], [-11.59, 0.66, 43.88], [-10.6, 7.02, 43.14], [-7.91, 7.02, 41.94], [-6.84, 0.67, 41.22], [-12.48, 0.67, 41.02], [-10.06, 7.02, 40.86], [-9.0, 0.66, 40.17], [-6.37, 0.67, 38.83], [-13.32, 0.68, 38.08], [-10.91, 7.02, 37.94], [-8.51, 0.65, 37.79], [-7.43, 7.02, 37.05], [-12.83, 0.67, 35.7], [-11.74, 7.03, 34.95], [-9.34, 0.67, 34.81], [-6.94, 7.01, 34.67], [-13.89, 7.02, 33.93], [-11.29, 7.01, 32.57], [-10.23, 0.67, 31.95], [-7.8, 7.01, 31.73], [-13.46, 6.98, 31.52], [-12.39, 0.68, 30.86], [-9.68, 0.69, 29.68], [-8.66, 7.03, 28.89], [-6.38, 4.84, 28.4], [-11.83, 0.65, 28.61], [-10.77, 7.1, 28.12], [-1.44, 2.78, 44.7], [-0.41, 0.67, 44.25], [-5.94, 0.66, 44.3], [-3.56, 2.78, 43.88], [-2.56, 0.67, 43.14], [-15.94, 0.67, 41.94], [-14.87, 2.78, 41.22], [-4.45, 2.78, 41.02], [-2.03, 0.66, 40.86], [-0.97, 2.78, 40.17], [-14.4, 2.79, 38.83], [-5.29, 2.8, 38.08], [-2.88, 0.67, 37.94], [-0.48, 2.77, 37.79], [-15.46, 0.66, 37.05], [-4.79, 2.79, 35.7], [-3.71, 0.68, 34.95], [-1.31, 2.78, 34.81], [-14.97, 0.65, 34.67], [-5.86, 0.66, 33.93], [-3.25, 0.64, 32.59], [-2.15, 2.79, 31.92], [-15.84, 0.66, 31.72], [-5.42, 0.63, 31.57], [-4.36, 2.76, 30.92], [-1.64, 2.76, 29.63], [-0.64, 0.63, 28.88], [-14.3, 7.04, 28.45], [-3.85, 2.73, 28.69], [-2.78, 0.74, 27.98]], "relaxed_positions_A": [[-9.37, 0.33, 6.5], [-6.69, 2.08, 7.43], [-6.69, 5.47, 7.36], [-9.37, 3.07, 9.21], [-9.37, 6.48, 9.39], [-6.69, 0.19, 10.24], [-6.69, 4.45, 11.76], [-9.37, 2.18, 12.43], [-9.37, 7.21, 12.83], [-6.69, 1.26, 14.34], [-6.69, 6.29, 14.75], [-9.37, 4.02, 15.41], [-9.37, 8.25, 16.97], [-6.69, 2.05, 17.63], [-6.69, 5.49, 18.03], [-9.37, 2.98, 19.55], [-9.37, 6.42, 19.95], [-6.69, 0.22, 20.62], [-6.7, 4.46, 21.82], [-9.39, 2.19, 22.81], [-9.68, 7.33, 23.29], [-6.61, 1.25, 24.81], [-6.68, 6.54, 24.32], [-8.85, 4.31, 25.47], [-4.01, 0.33, 6.5], [-1.34, 2.08, 7.43], [-1.34, 5.47, 7.36], [-4.01, 3.07, 9.21], [-4.02, 6.48, 9.39], [-1.33, 0.19, 10.24], [-1.34, 4.45, 11.76], [-4.02, 2.18, 12.43], [-4.02, 7.21, 12.83], [-1.34, 1.26, 14.34], [-1.34, 6.29, 14.75], [-4.02, 4.02, 15.41], [-4.02, 8.25, 16.97], [-1.34, 2.05, 17.63], [-1.34, 5.49, 18.03], [-4.02, 2.98, 19.55], [-4.02, 6.42, 19.95], [-1.34, 0.22, 20.62], [-1.29, 4.48, 22.15], [-3.85, 2.25, 22.84], [-3.78, 7.38, 23.16], [-1.52, 1.3, 25.12], [-1.53, 6.46, 25.92], [-4.34, 4.49, 25.42], [-14.72, 0.33, 6.5], [-12.05, 2.08, 7.43], [-12.04, 5.47, 7.36], [-14.72, 3.07, 9.21], [-14.73, 6.48, 9.39], [-12.04, 0.19, 10.24], [-12.05, 4.45, 11.76], [-14.72, 2.18, 12.43], [-14.72, 7.21, 12.83], [-12.05, 1.26, 14.34], [-12.05, 6.29, 14.75], [-14.72, 4.02, 15.41], [-14.72, 8.25, 16.97], [-12.05, 2.05, 17.63], [-12.05, 5.49, 18.03], [-14.72, 2.98, 19.55], [-14.72, 6.42, 19.95], [-12.05, 0.22, 20.62], [-12.06, 4.42, 22.0], [-14.81, 2.1, 22.82], [-14.57, 7.41, 23.71], [-11.98, 1.95, 25.02], [-11.99, 5.39, 25.24], [-15.04, 4.26, 25.42], [-9.53, 4.9, 44.71], [-8.5, 2.79, 44.26], [-14.03, 2.78, 44.31], [-11.65, 4.9, 43.89], [-10.65, 2.79, 43.16], [-7.96, 2.79, 41.95], [-6.89, 4.9, 41.24], [-12.54, 4.9, 41.04], [-10.12, 2.78, 40.87], [-9.06, 4.9, 40.18], [-6.42, 4.91, 38.84], [-13.37, 4.92, 38.09], [-10.97, 2.79, 37.95], [-8.57, 4.89, 37.8], [-7.49, 2.78, 37.06], [-12.88, 4.91, 35.71], [-11.8, 2.8, 34.97], [-9.4, 4.9, 34.82], [-6.99, 2.77, 34.68], [-13.95, 2.78, 33.94], [-11.33, 2.8, 32.59], [-10.28, 4.91, 31.84], [-7.84, 2.8, 31.75], [-13.47, 2.82, 31.51], [-12.42, 4.9, 30.79], [-9.7, 4.89, 29.52], [-8.7, 2.78, 28.92], [-6.33, 0.69, 28.39], [-11.82, 4.98, 28.26], [-10.75, 2.73, 27.87], [-1.49, 7.02, 44.71], [-0.47, 4.9, 44.26], [-6.0, 4.9, 44.31], [-3.62, 7.02, 43.89], [-2.62, 4.91, 43.16], [-15.99, 4.9, 41.95], [-14.92, 7.02, 41.24], [-4.5, 7.02, 41.04], [-2.09, 4.9, 40.87], [-1.03, 7.02, 40.18], [-14.45, 7.03, 38.84], [-5.34, 7.04, 38.09], [-2.94, 4.9, 37.95], [-0.54, 7.01, 37.8], [-15.52, 4.9, 37.06], [-4.85, 7.03, 35.71], [-3.77, 4.92, 34.97], [-1.37, 7.02, 34.82], [-15.03, 4.89, 34.68], [-5.92, 4.9, 33.94], [-3.29, 4.93, 32.59], [-2.22, 7.03, 31.88], [-15.87, 4.92, 31.68], [-5.42, 4.93, 31.52], [-4.38, 7.05, 30.78], [-1.68, 7.06, 29.56], [-0.76, 5.01, 28.74], [-14.34, 2.73, 28.36], [-3.77, 7.06, 28.37], [-2.99, 4.84, 28.32], [-9.53, 0.67, 44.71], [-8.5, 7.02, 44.26], [-14.03, 7.02, 44.31], [-11.65, 0.67, 43.89], [-10.65, 7.02, 43.16], [-7.96, 7.02, 41.95], [-6.89, 0.67, 41.24], [-12.54, 0.67, 41.04], [-10.12, 7.02, 40.87], [-9.06, 0.67, 40.18], [-6.42, 0.68, 38.84], [-13.37, 0.69, 38.09], [-10.97, 7.02, 37.95], [-8.57, 0.66, 37.8], [-7.49, 7.02, 37.06], [-12.88, 0.68, 35.71], [-11.8, 7.04, 34.97], [-9.4, 0.67, 34.82], [-6.99, 7.01, 34.68], [-13.95, 7.02, 33.94], [-11.32, 7.02, 32.58], [-10.25, 0.67, 31.92], [-7.83, 7.01, 31.73], [-13.48, 6.99, 31.5], [-12.4, 0.69, 30.83], [-9.68, 0.7, 29.65], [-8.65, 7.03, 28.87], [-6.37, 4.85, 28.4], [-11.82, 0.66, 28.56], [-10.75, 7.1, 28.08], [-1.49, 2.79, 44.71], [-0.47, 0.67, 44.26], [-6.0, 0.67, 44.31], [-3.62, 2.78, 43.89], [-2.62, 0.67, 43.16], [-15.99, 0.67, 41.95], [-14.92, 2.79, 41.24], [-4.5, 2.79, 41.04], [-2.09, 0.67, 40.87], [-1.03, 2.78, 40.18], [-14.45, 2.79, 38.84], [-5.34, 2.8, 38.09], [-2.94, 0.67, 37.95], [-0.54, 2.77, 37.8], [-15.52, 0.67, 37.06], [-4.85, 2.79, 35.71], [-3.77, 0.69, 34.97], [-1.37, 2.79, 34.82], [-15.03, 0.66, 34.68], [-5.92, 0.67, 33.94], [-3.28, 0.65, 32.6], [-2.16, 2.79, 31.9], [-15.86, 0.66, 31.72], [-5.44, 0.64, 31.55], [-4.39, 2.76, 30.9], [-1.65, 2.73, 29.61], [-0.64, 0.64, 28.84], [-14.29, 7.04, 28.44], [-3.86, 2.73, 28.65], [-2.79, 0.74, 27.96]], "largest_force_eV_per_A": 0.013}, "run_times": ["structure search with the learned potential PET-MAD and D3 (192 atoms): 183 s on 16 vCPUs (AMD EPYC).", "r²SCAN+rVV10 potentials and edges of a bulk crystal in our DFT code, 2 runs (5 to 12 atoms): 5 to 11 s each on 16 vCPUs (AMD EPYC).", "HSE06 band edges of a bulk crystal in our DFT code, 2 runs (5 to 12 atoms): 7 s each on 16 vCPUs (AMD EPYC).", "r²SCAN+rVV10 relaxation of a slab in our DFT code, 3 runs (72 to 192 atoms): 77 to 932 s each on 16 vCPUs (Intel Xeon).", "r²SCAN+rVV10 single point of a slab in our DFT code, 3 runs (72 to 192 atoms): 58 to 531 s each on 16 vCPUs (Intel Xeon)."]}